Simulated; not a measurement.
{"material": "I-4 Ni₃P(110) on F-43m GaSb(110)", "family": "metals on semiconductors and insulators", "design": {"substrate": "GaSb", "film": "Ni3P", "fit": 1}, "method": "One abrupt interface between two stoichiometric slabs in vacuum, at 0 K, with the film strained to the substrate. Each crystal was relaxed beforehand in r²SCAN+rVV10 in VASP. The learned potential PET-MAD ranked its faces and endings, and with D3 chose the arrangement, and but for a ferromagnet set the film's thinning and inner displacements and each slab's far face, which DFT holds as they are. r²SCAN+rVV10 in our DFT code (PAW, 480 eV, dipole correction) relaxed up to 6 Å on each side of the interface, and the same atoms of each slab alone, for up to three pairs of endings. The values are those of the pair with the highest work of separation less what its two cuts cost in the potential. Band edges are those of the unstrained bulk crystals in HSE06, plus any spin–orbit shift from r²SCAN in VASP, lined up by the atoms' potentials in each slab's middle, and followed to the interface along any field there.", "check_against_measurements": {"summary": "The barriers were compared with published measurements on 249 pairs, whatever face was measured and with a pair's two barriers related by its measured gap, and were 0.45 eV off for electrons and 0.53 for holes (root mean square), with the largest misses on wide gaps. Their differences between two substrates under one metal beat predicting none, though for electrons only narrowly without the gaps of over 5 eV, but those between two metals on one substrate didn't: they were 0.44 eV off against 0.38, though 70% of those measured at 0.2 eV or more had the right sign. The works were compared with those of 62 pairs, mostly from liquid drops on ceramics or glass and then raised by 28% (the median by which the solid metals' calculated surface energies exceed their liquids' measured surface tensions), and were 0.76 J/m² too high on average, most of all on nitrides, SiC and diamond, and their differences were worse than predicting none (1.04 against 0.54 J/m²). The dipole is unchecked. Where two metals' barriers were calculated to differ by 0.65 eV or more, the measured difference was typically a third of that, so a ranking of metals is the calculation's, and may not hold in real contacts. The 25 electron barriers that were calculated at 0.6 eV or less, with 1.5 eV or more for holes, were 0.5 eV too low on average. About a fifth of the library was added after this comparison: most of its magnets, ordered alloys and semimetals, every crystal of over 24 atoms, and those with Pr, Nd or a noble gas. Eleven electron barriers with those metals, seven of them Cr's, were then 0.77 eV off, or 0.43 without Cr on BN, which was 2.2 eV too low. Three more were stopped unfinished.", "properties": {"electron barrier": {"bar": "missed, with an error in a change of substrate of 0.63 eV, against a bar of 0.40 and 1.31 for predicting no change", "least_change_taken_as_resolved": "0.65 eV"}, "hole barrier": {"bar": "missed, with an error in a change of substrate of 0.80 eV, against a bar of 0.40 and 1.71 for predicting no change", "least_change_taken_as_resolved": "0.8 eV"}}, "failed": {"a barrier's change between two metals on one substrate": "an error of 0.44 eV, against a bar of 0.40 and 0.38 for predicting no change", "work of separation": "an error in a change of 1.04 J/m², against a bar of 0.45 and 0.54 for predicting no change"}}, "known_limit": "Against measurements of liquid metals on crystals with a gap, this method's works of separation did worse than predicting no change. They are those of ideal, clean faces, and can be many times the measured ones, above all on diamond, SiC and nitrides. Our DFT code often warns that a k-mesh, which is shifted off Γ, lacks the crystal's symmetry. For 107 bulk crystals with that warning, the HSE06 gaps were within 0.1 eV of VASP's. Its effect on the slabs is untested.", "warnings": ["Nothing tests whether the two crystals would react, or whether this interface could be grown. Other faces, endings or oxygen contents can give very different values."], "substrate": {"formula": "GaSb", "space_group": "F-43m", "lattice_lengths_A": [6.11, 6.11, 6.11], "face": "(110)", "cells_in_the_ending": 1, "outer_planes_before_relaxing": "GaSb, GaSb at 2.2 Å", "hse06_gap_eV": 0.61, "spin_orbit_coupling_included": true, "bare_ionisation_energy_eV": 4.56, "bare_electron_affinity_eV": 3.95}, "film": {"formula": "Ni3P", "space_group": "I-4", "lattice_lengths_A": [8.844, 8.844, 4.317], "face": "(110)", "cells_in_the_ending": 1, "outer_planes_before_relaxing": "Ni₂, NiP at 0.4 Å, P at 1.0 Å, Ni at 1.3 Å", "bare_work_function_eV": 4.88}, "fit": "2 cells of Ni₃P(110) on 2 of GaSb(110), with [001] along [1-10], in 52.8 Å² and 108 atoms; the film is strained by +0.1% and −2.3% in the plane and +1.3% along its normal", "values": {"electron_barrier_eV": 0.54, "hole_barrier_eV": 0.07, "work_of_separation_J_per_m2": 1.57, "shortest_distance_across_A": 2.3, "interface_dipole_eV": 0.39}, "standard_errors": {}, "definitions": {"electron_barrier_eV": "The substrate's conduction edge less the Fermi level.", "hole_barrier_eV": "The Fermi level less the substrate's valence edge.", "work_of_separation_J_per_m2": "The energy to part the interface into two relaxed slabs, with the film still strained.", "shortest_distance_across_A": "The shortest distance between an atom of the substrate and one of the film.", "interface_dipole_eV": "How far joining raises the film's levels against the substrate's, from where a common vacuum level puts them."}, "search": ["the learned potential PET-MAD, with D3's dispersion, relaxed 32 placings, and has a work of separation of 1.59 J/m² for this one", "GaSb ends, before relaxing and in one cell of its face, in GaSb, GaSb at 2.2 Å", "Ni₃P ends, before relaxing and in one cell of its face, in Ni₂, NiP at 0.4 Å, P at 1.0 Å, Ni at 1.3 Å"], "other_endings": [], "bonding": "shortest distance across 2.30 Å (Ni–Ga, the film's atom first); contacts within 1.17 times their covalent radii and 0.7 Å of both atoms' shortest: Ni–Ga 13.3 per nm² at 2.30–2.84 Å, Ni–Sb 9.5 per nm² at 2.55–2.69 Å", "structure": {"cell_A": [[4.32, 0.0, 0.0], [0.0, 12.219, 0.0], [0.0, 0.0, 48.0]], "symbols": "Ga Sb Ga Sb Ga Sb Ga Sb Ga Sb Ga Sb Ga Sb Ga Sb Ga Sb Ga Sb Ga Sb Ga Sb Ga Sb Ga Sb Ga Sb Ga Sb Ga Sb Ga Sb Ga Sb Ga Sb Ga Sb Ga Sb Ni Ni P Ni P Ni Ni Ni Ni Ni Ni P Ni P Ni Ni Ni Ni P Ni P Ni Ni Ni Ni Ni Ni P Ni P Ni Ni Ni Ni P Ni P Ni Ni Ni Ni Ni Ni P Ni P Ni Ni Ni Ni P Ni P Ni Ni Ni Ni Ni Ni P Ni P Ni Ni", "substrate_atoms": 44, "positions_from_the_learned_potential_A": [[4.31, 0.46, 7.37], [2.15, 1.74, 6.59], [2.16, 3.03, 8.93], [0.0, 4.57, 9.06], [0.0, 0.01, 11.2], [2.16, 1.55, 11.16], [2.16, 3.05, 13.34], [0.0, 4.58, 13.34], [0.0, 0.0, 15.5], [2.16, 1.53, 15.5], [2.16, 3.05, 17.66], [0.0, 4.58, 17.66], [0.0, 0.0, 19.82], [2.16, 1.53, 19.82], [2.16, 3.05, 21.98], [0.0, 4.58, 21.98], [0.01, 12.19, 24.17], [2.18, 1.51, 24.12], [2.28, 3.17, 26.15], [0.12, 4.65, 26.35], [4.06, 0.05, 28.44], [1.89, 1.63, 28.22], [4.31, 6.57, 7.37], [2.15, 7.85, 6.59], [2.16, 9.14, 8.93], [0.0, 10.68, 9.06], [0.0, 6.12, 11.2], [2.16, 7.66, 11.16], [2.16, 9.16, 13.34], [0.0, 10.69, 13.34], [0.0, 6.11, 15.5], [2.16, 7.64, 15.5], [2.16, 9.16, 17.66], [0.0, 10.69, 17.66], [0.0, 6.11, 19.82], [2.16, 7.64, 19.82], [2.16, 9.16, 21.98], [0.0, 10.69, 21.98], [4.3, 6.12, 24.15], [2.13, 7.63, 24.12], [2.02, 9.11, 26.29], [4.17, 10.65, 26.35], [0.27, 5.58, 28.9], [2.63, 7.58, 28.45], [3.38, 7.31, 41.41], [0.05, 4.97, 41.32], [1.24, 6.72, 41.24], [3.28, 2.75, 41.08], [1.15, 3.25, 40.71], [2.3, 5.07, 40.27], [2.26, 7.59, 39.3], [0.07, 6.38, 39.25], [0.06, 4.03, 38.89], [2.23, 2.84, 38.77], [2.3, 5.4, 37.88], [1.07, 7.25, 37.56], [3.22, 7.63, 36.96], [1.24, 3.74, 36.99], [0.06, 5.52, 36.63], [3.41, 3.16, 36.59], [1.26, 7.24, 35.27], [2.22, 4.88, 35.24], [3.41, 6.65, 34.88], [1.01, 2.79, 34.85], [3.2, 3.18, 34.24], [0.11, 5.0, 33.91], [0.1, 7.56, 33.1], [2.21, 6.35, 33.03], [2.18, 4.05, 32.49], [0.05, 2.83, 32.41], [0.15, 5.41, 31.48], [3.23, 7.24, 31.34], [1.08, 7.68, 30.58], [3.33, 3.73, 30.61], [2.31, 5.57, 30.14], [1.18, 3.13, 30.21], [1.22, 1.2, 41.41], [2.21, 11.08, 41.32], [3.4, 0.61, 41.24], [1.12, 8.86, 41.08], [3.31, 9.36, 40.71], [0.14, 11.18, 40.27], [0.1, 1.48, 39.3], [2.23, 0.27, 39.25], [2.22, 10.14, 38.89], [0.07, 8.95, 38.77], [0.14, 11.51, 37.88], [3.23, 1.14, 37.56], [1.06, 1.52, 36.96], [3.4, 9.85, 36.99], [2.22, 11.63, 36.63], [1.25, 9.27, 36.59], [3.39, 1.15, 35.25], [0.06, 11.01, 35.27], [1.23, 0.57, 34.88], [3.21, 8.89, 34.88], [1.07, 9.28, 34.31], [2.28, 11.11, 34.01], [2.23, 1.48, 33.07], [0.02, 0.26, 33.04], [4.31, 10.12, 32.63], [2.21, 8.93, 32.51], [2.23, 11.51, 31.65], [1.03, 1.13, 31.26], [3.15, 1.56, 30.53], [1.17, 9.85, 30.7], [4.31, 11.59, 30.6], [3.31, 9.21, 30.31]], "relaxed_positions_A": [[4.31, 0.46, 7.37], [2.15, 1.74, 6.59], [2.16, 3.03, 8.93], [0.0, 4.57, 9.06], [0.0, 0.01, 11.2], [2.16, 1.55, 11.16], [2.16, 3.05, 13.34], [0.0, 4.58, 13.34], [0.0, 0.0, 15.5], [2.16, 1.53, 15.5], [2.16, 3.05, 17.66], [0.0, 4.58, 17.66], [0.0, 0.0, 19.82], [2.16, 1.53, 19.82], [2.16, 3.05, 21.98], [0.0, 4.58, 21.98], [0.01, 12.19, 24.17], [2.18, 1.51, 24.12], [2.33, 3.17, 26.17], [0.17, 4.66, 26.35], [4.03, 0.05, 28.44], [1.87, 1.62, 28.21], [4.31, 6.57, 7.37], [2.15, 7.85, 6.59], [2.16, 9.14, 8.93], [0.0, 10.68, 9.06], [0.0, 6.12, 11.2], [2.16, 7.66, 11.16], [2.16, 9.16, 13.34], [0.0, 10.69, 13.34], [0.0, 6.11, 15.5], [2.16, 7.64, 15.5], [2.16, 9.16, 17.66], [0.0, 10.69, 17.66], [0.0, 6.11, 19.82], [2.16, 7.64, 19.82], [2.16, 9.16, 21.98], [0.0, 10.69, 21.98], [4.3, 6.13, 24.15], [2.13, 7.64, 24.12], [2.0, 9.11, 26.3], [4.16, 10.65, 26.35], [0.28, 5.53, 28.93], [2.74, 7.59, 28.43], [3.37, 7.3, 41.43], [0.04, 4.96, 41.35], [1.22, 6.7, 41.26], [3.27, 2.74, 41.1], [1.13, 3.24, 40.74], [2.29, 5.06, 40.29], [2.24, 7.58, 39.32], [0.06, 6.36, 39.27], [0.04, 4.01, 38.91], [2.21, 2.83, 38.79], [2.28, 5.39, 37.9], [1.06, 7.23, 37.58], [3.21, 7.62, 36.98], [1.22, 3.73, 37.02], [0.05, 5.51, 36.65], [3.4, 3.15, 36.62], [1.26, 7.22, 35.28], [2.21, 4.86, 35.24], [3.41, 6.63, 34.89], [1.01, 2.77, 34.87], [3.21, 3.16, 34.25], [0.12, 4.99, 33.91], [0.11, 7.53, 33.1], [2.21, 6.34, 33.02], [2.18, 4.04, 32.53], [0.05, 2.82, 32.41], [0.15, 5.42, 31.49], [3.23, 7.26, 31.32], [1.07, 7.69, 30.51], [3.32, 3.74, 30.64], [2.31, 5.57, 30.16], [1.16, 3.15, 30.21], [1.21, 1.19, 41.43], [2.2, 11.07, 41.35], [3.38, 0.6, 41.26], [1.11, 8.85, 41.1], [3.29, 9.35, 40.74], [0.13, 11.17, 40.29], [0.08, 1.47, 39.32], [2.22, 0.26, 39.27], [2.2, 10.12, 38.91], [0.05, 8.94, 38.79], [0.12, 11.5, 37.9], [3.22, 1.12, 37.58], [1.05, 1.51, 36.98], [3.38, 9.84, 37.02], [2.21, 11.62, 36.65], [1.24, 9.26, 36.62], [3.39, 1.13, 35.27], [0.04, 10.98, 35.28], [1.22, 0.55, 34.89], [3.21, 8.86, 34.88], [1.07, 9.27, 34.31], [2.27, 11.1, 34.0], [2.23, 1.47, 33.08], [0.02, 0.24, 33.04], [4.3, 10.1, 32.63], [2.2, 8.92, 32.49], [2.24, 11.5, 31.64], [1.04, 1.14, 31.26], [3.14, 1.58, 30.54], [1.16, 9.86, 30.7], [4.3, 11.6, 30.62], [3.31, 9.23, 30.31]], "largest_force_eV_per_A": 0.024}, "run_times": ["structure search with the learned potential PET-MAD and D3 (108 atoms): 137 s on 16 vCPUs (Intel Xeon).", "r²SCAN+rVV10 potentials and edges of a bulk crystal in our DFT code (2 atoms): 4 s on 16 vCPUs (AMD EPYC).", "HSE06 band edges of a bulk crystal in our DFT code (2 atoms): 8 s on 16 vCPUs (AMD EPYC).", "r²SCAN+rVV10 relaxation of a slab in our DFT code, 3 runs (44 to 108 atoms): 28 to 271 s each on 16 vCPUs (AMD EPYC).", "r²SCAN+rVV10 single point of a slab in our DFT code, 3 runs (44 to 108 atoms): 62 to 842 s each on 16 vCPUs (AMD EPYC, Intel Xeon)."]}